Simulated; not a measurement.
{"series": "Paramagnetic defects on a site of Zn in wurtzite ZnO, at the charge -1", "what_changes": "what is there (a small v is a vacancy)", "about": "These values are gathered from the members' own records, and the series may have further members that aren't given here. A pair of members is compared in the methods that have both. The methods disagree on it if two put it in opposite orders, each by more than any stated margin, and it's otherwise too close to tell if one is within that margin. Signs are counted likewise. A percentage is null where the mean size is within the margin. Agreement between methods doesn't show that they're right.", "quantities": [{"quantity": "the principal hyperfine coupling of ¹⁷O, for the shell and along the axis where it's largest in HSE06, in MHz", "methods_and_checks": ["These are calculated by DFT in VASP, in HSE06, a dielectric-dependent PBE0, r²SCAN and PBEsol, all at HSE06's static structure, with no spin–orbit coupling. Even in the hybrids, a small isotropic part can be off by tens of per cent or more for that reason, as each record's tests on radicals show. Each cell has one k-point. For the same spin density a coupling goes as 1/S. Against measured couplings, HSE06's median error in size was 7% for nuclei other than transition-metal guests' own, which passed our check, and 39% for those, which missed it: d³ and d⁵ ions were too small, and the d⁷ and d⁸ ions of Co, Ni and Cu too large."], "members": [{"member": "Pd_Zn, S = 1/2", "HSE06": -72.5, "DD-PBE0": -72.8, "r²SCAN": -86.5, "PBEsol": -82.4}, {"member": "Pt_Zn, S = 1/2", "note": "the PAW file's error in its metal's a is large", "HSE06": -152.0, "DD-PBE0": -152.0, "r²SCAN": -160.0, "PBEsol": -146.0}, {"member": "v_Zn, S = 1/2", "HSE06": -305.0, "DD-PBE0": -298.0, "r²SCAN": -218.0, "PBEsol": -126.0}], "agreement": {"margin": 1.0, "all methods": {"on_each_member's_sign": {"agree": 3, "disagree": 0}, "on_each_pair's_order": {"agree": 2, "disagree": 1}}, "DD-PBE0 against HSE06": {"on_each_member's_sign": {"agree": 3, "disagree": 0}, "on_each_pair's_order": {"agree": 3, "disagree": 0}, "mean_difference": 2.23, "mean_absolute_difference_as_percent_of_the_mean_size": 1.4, "mean_absolute_difference_in_changes_between_members_as_percent_of_their_mean_size": 3.1}, "r²SCAN against HSE06": {"on_each_member's_sign": {"agree": 3, "disagree": 0}, "on_each_pair's_order": {"agree": 3, "disagree": 0}, "mean_difference": 21.7, "mean_absolute_difference_as_percent_of_the_mean_size": 20.6, "mean_absolute_difference_in_changes_between_members_as_percent_of_their_mean_size": 43.4}, "PBEsol against HSE06": {"on_each_member's_sign": {"agree": 3, "disagree": 0}, "on_each_pair's_order": {"agree": 2, "disagree": 1}, "mean_difference": 58.4, "mean_absolute_difference_as_percent_of_the_mean_size": 36.8, "mean_absolute_difference_in_changes_between_members_as_percent_of_their_mean_size": 81.2}}}, {"quantity": "the principal hyperfine coupling of ⁶⁷Zn, for the shell and along the axis where it's largest in HSE06, in MHz", "methods_and_checks": ["These are calculated by DFT in VASP, in HSE06, a dielectric-dependent PBE0, r²SCAN and PBEsol, all at HSE06's static structure, with no spin–orbit coupling. Even in the hybrids, a small isotropic part can be off by tens of per cent or more for that reason, as each record's tests on radicals show. Each cell has one k-point. For the same spin density a coupling goes as 1/S. Against measured couplings, HSE06's median error in size was 7% for nuclei other than transition-metal guests' own, which passed our check, and 39% for those, which missed it: d³ and d⁵ ions were too small, and the d⁷ and d⁸ ions of Co, Ni and Cu too large."], "members": [{"member": "Pd_Zn, S = 1/2", "HSE06": -7.25, "DD-PBE0": -7.25, "r²SCAN": -8.48, "PBEsol": -6.08}, {"member": "Pt_Zn, S = 1/2", "note": "the PAW file's error in its metal's a is large", "HSE06": 9.06, "DD-PBE0": 9.43, "r²SCAN": 10.0, "PBEsol": 13.4}, {"member": "v_Zn, S = 1/2", "HSE06": -21.8, "DD-PBE0": -22.0, "r²SCAN": -21.8, "PBEsol": -16.6}], "agreement": {"margin": 1.0, "all methods": {"on_each_member's_sign": {"agree": 3, "disagree": 0}, "on_each_pair's_order": {"agree": 3, "disagree": 0}}, "DD-PBE0 against HSE06": {"on_each_member's_sign": {"agree": 3, "disagree": 0}, "on_each_pair's_order": {"agree": 3, "disagree": 0}, "mean_difference": 0.0567, "mean_absolute_difference_as_percent_of_the_mean_size": 1.5, "mean_absolute_difference_in_changes_between_members_as_percent_of_their_mean_size": 1.8}, "r²SCAN against HSE06": {"on_each_member's_sign": {"agree": 3, "disagree": 0}, "on_each_pair's_order": {"agree": 3, "disagree": 0}, "mean_difference": -0.0967, "mean_absolute_difference_as_percent_of_the_mean_size": 5.7, "mean_absolute_difference_in_changes_between_members_as_percent_of_their_mean_size": 7.0}, "PBEsol against HSE06": {"on_each_member's_sign": {"agree": 3, "disagree": 0}, "on_each_pair's_order": {"agree": 3, "disagree": 0}, "mean_difference": 3.57, "mean_absolute_difference_as_percent_of_the_mean_size": 28.1, "mean_absolute_difference_in_changes_between_members_as_percent_of_their_mean_size": 13.1}}}]}